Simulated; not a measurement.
{"series": "Reactions with SiCl2 in the gas: insertion, at a precursor's Br", "what_changes": "the precursor, which may be a fragment of one or the product of its earlier exchanges, and may never have been made", "about": "These values are gathered from the members' own records, and the series may have further members that aren't given here. A pair of members is compared in the methods that have both. The methods disagree on it if two put it in opposite orders, each by more than any stated margin, and it's otherwise too close to tell if one is within that margin. Signs are counted likewise. A percentage is null where the mean size is within the margin. Agreement between methods doesn't show that they're right.", "quantities": [{"quantity": "the reaction's enthalpy at 298 K, in kJ/mol", "methods_and_checks": ["Single points in def2-TZVPD in PySCF, on ωB97X-D3(BJ) structures (or in a few cases ωB97X-V's) that the learned potential OrbMol-v2 proposed, with harmonic thermal terms. Each is one reaction of free molecules in the gas, which was listed by rule, and the pair may react faster in another way. Against measurements on small molecules, ωB97M-V missed three of our five marks. Its reaction enthalpies are off by 7 kJ/mol on average (8%) in 27 cases with no transition metal, which passed, and by 20 (24%) in 14 with one, which missed. Its 16 rates of abstraction are off threefold on average, which passed. Its 12 other rates are off twentyfold, and their changes between like cases by 106%, which missed. The worst are its only two of transition metals: Ti(NMe2)4 with NH3 is ten million times too slow, for no known reason, and Fe(CO)4 with H2, which changes spin, 20,000 times too fast. Its 20 activation energies are off by 7 kJ/mol (42%), which missed. In that order CCSD(T), which lacks that Ti case, is off by 6%, 16%, elevenfold, eightfold and 21%. Four more cases have no calculated rate. Nearly all the rates are of silanes and germanes, and none is of Mo, W, Ru, Rh or Ir, nor of an exchange between centres, a silylation, an addition to an oxo or a transfer of O."], "members": [{"note": "Its own record has doubts.", "ωB97M-V": -145.2, "PW6B95-D3(BJ)": -152.5, "PBE0-D3(BJ)": -167.6, "r²SCAN-D4": -168.4}, {"note": "Its own record has doubts.", "ωB97M-V": -144.4, "PW6B95-D3(BJ)": -145.3, "PBE0-D3(BJ)": -161.3, "r²SCAN-D4": -153.4}, {"note": "Its own record has doubts.", "ωB97M-V": -103.9, "PW6B95-D3(BJ)": -106.9, "PBE0-D3(BJ)": -121.3, "r²SCAN-D4": -112.8}, {"note": "Its own record has doubts.", "ωB97M-V": -138.0, "PW6B95-D3(BJ)": -145.2, "PBE0-D3(BJ)": -152.6, "r²SCAN-D4": -138.2}, {"note": "Its own record has doubts.", "ωB97M-V": -83.0, "PW6B95-D3(BJ)": -93.8, "PBE0-D3(BJ)": -104.7, "r²SCAN-D4": -102.5}, {"note": "Its own record has doubts.", "ωB97M-V": -140.0, "PW6B95-D3(BJ)": -152.1, "PBE0-D3(BJ)": -169.8, "r²SCAN-D4": -167.7}, {"note": "Its own record has doubts.", "ωB97M-V": -116.6, "PW6B95-D3(BJ)": -128.0, "PBE0-D3(BJ)": -135.2, "r²SCAN-D4": -123.7}, {"note": "Its own record has doubts.", "ωB97M-V": -76.9, "PW6B95-D3(BJ)": -75.6, "PBE0-D3(BJ)": -88.6, "r²SCAN-D4": -74.0}, {"note": "Its own record has doubts.", "ωB97M-V": -157.0, "PW6B95-D3(BJ)": -165.0, "PBE0-D3(BJ)": -173.2, "r²SCAN-D4": -160.6}]}, {"quantity": "the enthalpy of the fastest path's highest saddle over the free reactants at 298 K, in kJ/mol", "methods_and_checks": ["Single points in def2-TZVPD in PySCF, on ωB97X-D3(BJ) structures (or in a few cases ωB97X-V's) that the learned potential OrbMol-v2 proposed, with harmonic thermal terms. Each is one reaction of free molecules in the gas, which was listed by rule, and the pair may react faster in another way. Against measurements on small molecules, ωB97M-V missed three of our five marks. Its reaction enthalpies are off by 7 kJ/mol on average (8%) in 27 cases with no transition metal, which passed, and by 20 (24%) in 14 with one, which missed. Its 16 rates of abstraction are off threefold on average, which passed. Its 12 other rates are off twentyfold, and their changes between like cases by 106%, which missed. The worst are its only two of transition metals: Ti(NMe2)4 with NH3 is ten million times too slow, for no known reason, and Fe(CO)4 with H2, which changes spin, 20,000 times too fast. Its 20 activation energies are off by 7 kJ/mol (42%), which missed. In that order CCSD(T), which lacks that Ti case, is off by 6%, 16%, elevenfold, eightfold and 21%. Four more cases have no calculated rate. Nearly all the rates are of silanes and germanes, and none is of Mo, W, Ru, Rh or Ir, nor of an exchange between centres, a silylation, an addition to an oxo or a transfer of O."], "members": [{"member": "BBr3 + SiCl2 → BBr2SiBrCl2", "note": "Its own record has doubts.", "ωB97M-V": -2.2, "PW6B95-D3(BJ)": -7.9, "PBE0-D3(BJ)": -15.1, "r²SCAN-D4": -10.5}, {"member": "SiBr4 + SiCl2 → SiBr3SiBrCl2", "note": "Its own record has doubts.", "ωB97M-V": 44.7, "PW6B95-D3(BJ)": 28.1, "PBE0-D3(BJ)": 18.5, "r²SCAN-D4": 23.0}, {"member": "TiBr4 + SiCl2 → Ti(SiBrCl2)Br3", "note": "Its own record has doubts.", "ωB97M-V": 26.5, "PW6B95-D3(BJ)": 7.8, "PBE0-D3(BJ)": 9.6, "r²SCAN-D4": 16.3}], "agreement": {"margin": 4.0, "all methods": {"on_each_member's_sign": {"agree": 2, "disagree": 0, "too_close_to_tell": 1}, "on_each_pair's_order": {"agree": 3, "disagree": 0}}, "PW6B95-D3(BJ) against ωB97M-V": {"on_each_member's_sign": {"agree": 2, "disagree": 0, "too_close_to_tell": 1}, "on_each_pair's_order": {"agree": 3, "disagree": 0}, "mean_difference": -13.7, "mean_absolute_difference_as_percent_of_the_mean_size": 55.9, "mean_absolute_difference_in_changes_between_members_as_percent_of_their_mean_size": 27.7}, "PBE0-D3(BJ) against ωB97M-V": {"on_each_member's_sign": {"agree": 2, "disagree": 0, "too_close_to_tell": 1}, "on_each_pair's_order": {"agree": 3, "disagree": 0}, "mean_difference": -18.7, "mean_absolute_difference_as_percent_of_the_mean_size": 76.3, "mean_absolute_difference_in_changes_between_members_as_percent_of_their_mean_size": 28.4}, "r²SCAN-D4 against ωB97M-V": {"on_each_member's_sign": {"agree": 2, "disagree": 0, "too_close_to_tell": 1}, "on_each_pair's_order": {"agree": 3, "disagree": 0}, "mean_difference": -13.4, "mean_absolute_difference_as_percent_of_the_mean_size": 54.8, "mean_absolute_difference_in_changes_between_members_as_percent_of_their_mean_size": 28.6}}}]}